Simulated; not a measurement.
{"material": "I4₁/a HfGeO₄(001) on P4₂/nmc HfO₂(001)", "family": "junctions of semiconductors and insulators", "design": {"substrate": "HfO2 P4_2/nmc", "film": "HfGeO4", "fit": 1}, "method": "One abrupt interface between two stoichiometric slabs in vacuum, at 0 K, with the film strained to the substrate. Indices are on the axes of each space group's standard setting. Each crystal was relaxed beforehand in r²SCAN+rVV10 in VASP. The learned potential PET-MAD ranked its faces and endings, and with D3 chose the arrangement, and but for magnetic metals and some other magnets set the film's thinning and inner displacements and each slab's far face, which DFT holds as they are. r²SCAN+rVV10 in our DFT code (PAW, 480 eV, dipole correction) relaxed up to 6 Å on each side of the interface, and the same atoms of each slab alone, for up to three pairs of endings. The values are those of the pair with the highest work of separation less the cost of its two cuts, which is the potential's less what the bare slabs gain in DFT. Band edges are those of the unstrained bulk crystals in HSE06, plus any spin–orbit shift from r²SCAN in VASP, lined up by the atoms' potentials in each slab's middle, and followed to the interface along any field there.", "check_against_measurements": {"summary": "The valence offsets were compared with published measurements on 103 pairs, whatever face was measured, and the conduction offsets on 40, many of them derived from measured gaps. They were 0.91 and 0.93 eV off (root mean square). Half of the valence offsets were within 0.38 eV, but 19 missed by over 1 eV, and the worst by 3.9 eV. Sorted afterwards, those with a face that is said to be made neutral by a partly filled plane, or with a warning of a field, did no better than predicting no change, and those with a gap of over 6 eV were about 1.2 eV off. The work and the dipole are unchecked. About a fifth of the library was added after this comparison: most of its magnets, ordered alloys and semimetals, every crystal of over 24 atoms, and those with Pr, Nd or a noble gas.", "properties": {"valence offset": {"bar": "missed, with a mean error in a change of 0.92 eV, against a bar of 0.35 and 1.76 for predicting no change", "least_change_taken_as_resolved": "0.95 eV"}, "conduction offset": {"bar": "missed, with a mean error in a change of 0.70 eV, against a bar of 0.35 and 1.42 for predicting no change", "least_change_taken_as_resolved": "0.95 eV"}}}, "known_limit": "Our DFT code often warns that a k-mesh, which is shifted off Γ, lacks the crystal's symmetry. For 107 bulk crystals with that warning, the HSE06 gaps were within 0.1 eV of VASP's. Its effect on the slabs is untested.", "warnings": ["Nothing tests how far the two crystals would react in time, or whether this interface could be grown. Other faces, endings or oxygen contents can give very different values."], "substrate": {"formula": "HfO2", "space_group": "P4_2/nmc", "lattice_lengths_A": [3.564, 3.564, 5.152], "face": "(001)", "cells_in_the_ending": 1, "outer_planes_before_relaxing": "O, Hf at 1.0 Å, O at 2.1 Å, O at 2.6 Å", "on_the_relaxed_bare_face": "each element's outermost atom lies at a depth of 0.0 Å for O and 0.9 Å for Hf", "hse06_gap_eV": 6.3, "r2scan_rvv10_gap_without_spin_orbit_coupling_eV": 5.16, "spin_orbit_coupling_included": true, "bare_ionisation_energy_eV": 9.07, "bare_electron_affinity_eV": 2.77}, "film": {"formula": "HfGeO4", "space_group": "I4_1/a", "lattice_lengths_A": [4.846, 4.846, 10.453], "face": "(001)", "cells_in_the_ending": 1, "outer_planes_before_relaxing": "O₂, HfGe at 0.9 Å, O₂ at 1.7 Å, O₂ at 2.6 Å", "on_the_relaxed_bare_face": "each element's outermost atom lies at a depth of 0.0 Å for O, 0.7 Å for Ge and 0.9 Å for Hf", "note": "The lattice lengths are the unstrained crystal's, and the bare levels the strained film's.", "hse06_gap_eV": 6.24, "r2scan_rvv10_gap_without_spin_orbit_coupling_eV": 5.04, "spin_orbit_coupling_included": true, "bare_ionisation_energy_eV": 8.9, "bare_electron_affinity_eV": 2.66}, "fit": "1 cell of HfGeO₄(001) on 2 of HfO₂(001), with [010] along [110], in 25.4 Å² and 84 atoms; the film is strained by +4.0% and +4.0% in the plane and −3.0% along its normal", "values": {"valence_offset_eV": -0.23, "conduction_offset_eV": -0.29, "work_of_separation_J_per_m2": 3.37, "shortest_distance_across_A": 2.12, "interface_dipole_eV": -0.41, "alignment": "staggered (type II), with the lower conduction edge in HfGeO₄ and the higher valence edge in HfO₂"}, "standard_errors": {}, "definitions": {"valence_offset_eV": "The film's valence edge less the substrate's.", "conduction_offset_eV": "The film's conduction edge less the substrate's.", "work_of_separation_J_per_m2": "The energy to part the interface into two relaxed slabs, with the film still strained.", "shortest_distance_across_A": "The shortest distance between an atom of the substrate and one of the film.", "interface_dipole_eV": "How far joining raises the film's levels against the substrate's, from where a common vacuum level puts them."}, "search": ["the learned potential PET-MAD, with D3's dispersion, relaxed 32 placings, and has a work of separation of 3.22 J/m² for this one", "HfO₂ ends, before relaxing and in one cell of its face, in O, Hf at 1.0 Å, O at 2.1 Å, O at 2.6 Å", "HfGeO₄ ends, before relaxing and in one cell of its face, in O₂, HfGe at 0.9 Å, O₂ at 1.7 Å, O₂ at 2.6 Å"], "other_endings": [], "bonding": "shortest distance across 2.12 Å (Hf–O, the film's atom first); contacts within 1.17 times their covalent radii and 0.7 Å of both atoms' shortest: Hf–O 7.9 per nm² at 2.12 Å, O–Hf 15.7 per nm² at 2.31–2.56 Å", "structure": {"cell_A": [[3.564, 3.564, 0.0], [-3.564, 3.564, 0.0], [0.0, 0.0, 50.4]], "symbols": "O Hf O O Hf O O Hf O O Hf O O Hf O O Hf O O Hf O O Hf O O Hf O O Hf O O Hf O O Hf O O Hf O O Hf O O O Hf Ge O O O O Hf Ge O O O O Hf Ge O O O O Hf Ge O O O O Hf Ge O O O O Hf Ge O O O O Hf Ge O O", "substrate_atoms": 42, "positions_from_the_learned_potential_A": [[-1.81, 3.57, 7.63], [1.76, 1.79, 8.57], [-0.02, 1.79, 9.51], [-1.8, 3.57, 10.24], [3.54, 3.56, 11.21], [-0.0, 1.78, 12.21], [-1.78, 3.56, 12.81], [1.78, 1.78, 13.82], [0.0, 1.78, 14.86], [-1.78, 3.56, 15.36], [0.0, 0.0, 16.4], [0.0, 1.78, 17.44], [-1.78, 3.56, 17.94], [1.78, 1.78, 18.97], [0.0, 1.81, 20.0], [-1.8, 3.57, 20.54], [0.0, 0.0, 21.58], [-0.01, 1.78, 22.58], [-1.74, 3.57, 23.14], [-1.77, 5.35, 24.2], [-0.03, 1.38, 25.1], [1.76, 3.57, 7.63], [1.76, 5.35, 8.57], [-0.02, 5.36, 9.51], [1.76, 3.57, 10.24], [-0.02, 3.56, 11.21], [-0.0, 5.35, 12.21], [1.78, 3.56, 12.81], [-1.78, 1.78, 13.82], [-0.0, 5.35, 14.86], [1.78, 3.56, 15.36], [0.0, 3.56, 16.4], [-0.0, 5.35, 17.44], [1.78, 3.56, 17.94], [-1.78, 1.78, 18.97], [-0.0, 5.33, 20.0], [1.8, 3.58, 20.54], [0.0, 3.57, 21.57], [-0.0, 5.35, 22.58], [1.74, 3.56, 23.14], [-1.77, 1.78, 24.13], [0.05, 5.75, 25.1], [-0.14, 5.46, 42.77], [0.16, 1.66, 42.77], [0.01, 3.56, 41.85], [-3.56, 3.56, 42.11], [-1.98, 3.27, 41.21], [2.0, 3.86, 41.21], [0.22, 2.16, 40.18], [-0.2, 4.96, 40.18], [-1.77, 1.78, 39.42], [-1.77, 5.35, 39.41], [2.17, 3.35, 38.59], [-2.15, 3.78, 38.59], [-0.38, 2.02, 37.7], [0.4, 5.11, 37.7], [-3.56, 3.57, 36.86], [0.01, 3.56, 36.86], [1.56, 3.18, 36.02], [-1.54, 3.95, 36.02], [0.25, 5.74, 35.16], [-0.23, 1.39, 35.16], [-1.77, 5.35, 34.32], [-1.77, 1.78, 34.33], [-1.39, 3.33, 33.48], [1.4, 3.8, 33.49], [-0.38, 5.58, 32.63], [0.4, 1.55, 32.63], [0.01, 3.57, 31.79], [-3.55, 3.56, 31.79], [-2.01, 3.18, 30.94], [2.03, 3.94, 30.94], [0.25, 2.16, 30.1], [-0.23, 4.97, 30.1], [-1.77, 1.78, 29.26], [-1.77, 5.35, 29.25], [2.14, 3.32, 28.39], [-2.12, 3.81, 28.39], [-0.33, 2.02, 27.59], [0.35, 5.12, 27.59], [-3.56, 3.56, 26.73], [0.01, 3.57, 26.75], [1.5, 3.43, 25.79], [-1.49, 3.7, 25.79]], "relaxed_positions_A": [[-1.81, 3.57, 7.63], [1.76, 1.79, 8.57], [-0.02, 1.79, 9.51], [-1.8, 3.57, 10.24], [3.54, 3.56, 11.21], [-0.0, 1.78, 12.21], [-1.78, 3.56, 12.81], [1.78, 1.78, 13.82], [0.0, 1.78, 14.86], [-1.78, 3.56, 15.36], [0.0, 0.0, 16.4], [0.0, 1.78, 17.44], [-1.78, 3.56, 17.94], [1.78, 1.78, 18.97], [0.0, 1.81, 20.01], [-1.8, 3.57, 20.54], [0.0, 0.0, 21.57], [-0.01, 1.78, 22.59], [-1.74, 3.57, 23.13], [-1.77, 5.35, 24.19], [-0.03, 1.38, 25.1], [1.76, 3.57, 7.63], [1.76, 5.35, 8.57], [-0.02, 5.36, 9.51], [1.76, 3.57, 10.24], [-0.02, 3.56, 11.21], [-0.0, 5.35, 12.21], [1.78, 3.56, 12.81], [-1.78, 1.78, 13.82], [0.0, 5.35, 14.86], [1.78, 3.56, 15.36], [0.0, 3.56, 16.4], [0.0, 5.35, 17.44], [1.78, 3.56, 17.94], [-1.78, 1.78, 18.97], [-0.0, 5.33, 20.01], [1.8, 3.57, 20.54], [0.0, 3.57, 21.56], [0.0, 5.35, 22.59], [1.74, 3.56, 23.14], [-1.77, 1.78, 24.12], [0.05, 5.75, 25.1], [-0.14, 5.46, 42.77], [0.16, 1.66, 42.77], [0.01, 3.56, 41.84], [-3.56, 3.56, 42.1], [-1.98, 3.27, 41.21], [2.0, 3.86, 41.21], [0.22, 2.16, 40.18], [-0.2, 4.96, 40.18], [-1.78, 1.78, 39.41], [-1.77, 5.35, 39.4], [2.17, 3.34, 38.59], [-2.16, 3.78, 38.59], [-0.38, 2.02, 37.69], [0.4, 5.11, 37.69], [-3.56, 3.57, 36.86], [0.01, 3.56, 36.86], [1.55, 3.18, 36.02], [-1.54, 3.95, 36.02], [0.24, 5.74, 35.16], [-0.23, 1.39, 35.16], [-1.77, 5.35, 34.32], [-1.77, 1.78, 34.32], [-1.39, 3.33, 33.48], [1.4, 3.8, 33.48], [-0.38, 5.58, 32.62], [0.4, 1.55, 32.62], [0.01, 3.57, 31.78], [-3.56, 3.56, 31.79], [-2.01, 3.19, 30.94], [2.03, 3.94, 30.94], [0.25, 2.15, 30.1], [-0.23, 4.98, 30.1], [-1.77, 1.78, 29.25], [-1.77, 5.35, 29.25], [2.14, 3.33, 28.39], [-2.12, 3.81, 28.39], [-0.33, 2.02, 27.59], [0.35, 5.11, 27.59], [-3.56, 3.56, 26.71], [0.01, 3.57, 26.75], [1.5, 3.43, 25.78], [-1.49, 3.7, 25.78]], "largest_force_eV_per_A": 0.033}, "notes_on_the_results": {"warnings": ["In the slab of HfGeO₄, the elements' potentials have shifted from the bulk's by amounts that differ by 0.50 eV, and their mean places its edges."]}, "run_times": ["structure search with the learned potential PET-MAD and D3 (84 atoms): 236 s on 16 vCPUs (AMD EPYC).", "r²SCAN+rVV10 potentials and edges of a bulk crystal in our DFT code, 2 runs (6 to 12 atoms): 4 to 6 s each on 16 vCPUs (AMD EPYC).", "HSE06 band edges of a bulk crystal in our DFT code, 2 runs (6 to 12 atoms): 7 to 11 s each on 16 vCPUs (AMD EPYC).", "r²SCAN+rVV10 relaxation of a slab in our DFT code, 3 runs (42 to 84 atoms): 48 to 187 s each on 16 vCPUs (AMD EPYC, Intel Xeon).", "r²SCAN+rVV10 single point of a slab in our DFT code, 3 runs (42 to 84 atoms): 16 to 56 s each on 16 vCPUs (AMD EPYC, Intel Xeon)."]}